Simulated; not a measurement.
{"formula": "Cs2VAt5", "space_group": "Fmm2", "property": "Bader charges", "method": {"name": "r²SCAN+rVV10, with Bader's analysis of the density", "program": "our DFT code", "known_error": "In our tests on over 100 crystals, our DFT code's and VASP's mean charges of an element differed by 0.01 e in the median, and by about 0.3 e at most, in perchlorates, where our DFT code's match a calculation with all the electrons."}, "notes": ["Sites are numbered by element in the order of the structure's list, and are given only where an element's atoms differ by 0.05 e or more.", "A Bader charge is not an oxidation state: in a salt it's usually smaller, and in an alloy it also counts how the atoms share the space.", "Our own script averages the atoms' charges, and gives any maximum of the density on a bond between two like atoms of a non-metal or metalloid to those atoms.", "The values leave out spin–orbit coupling.", "The remaining notes are on the crystal's structure and ground state.", "Nearly all the compounds of At from which the hull is built are copies of like elements' compounds, so a missing competing phase is likelier than usual.", "Spin–orbit coupling, left out unless a result names it, is strong in At. In our r²SCAN tests it raised four astatides' formation energies by 0.2 eV per At atom, lowered KAtF₄'s by as much, and narrowed the astatides' gaps by up to 0.9 eV.", "Without a U, the gap in r²SCAN+rVV10 of a compound with moments on an open d shell can be several times too narrow.", "With spin–orbit coupling a gap in r²SCAN+rVV10 is usually too narrow, so it needn't be nearer the real one than the gap without.", "r²SCAN+rVV10 can choose the wrong magnetic order, or give one to a crystal that really has none."], "caution": "The crystal's structure or ground state is in some doubt; see the notes after the results.", "structure": {"cell": {"a": 12.022, "b": 12.342, "c": 10.825}, "sites": [["Cs", "8b", 0.25, 0.25, 0], ["V", "4a", 0, 0, 0.2053], ["At", "4a", 0, 0, 0.9593], ["At", "8c", 0, 0.2325, 0.2392], ["At", "8d", 0.226, 0, 0.2656]], "relaxed_in": "r²SCAN+rVV10", "starting_structure": "a guess, made by putting other elements into another crystal's structure, with its cell estimated from like compounds, by learned potentials and a fit to DFT's volumes"}, "values": {"mean_charges_e": {"Cs": 0.81, "V": 1.25, "At": -0.58}, "charges_of_unlike_sites_e": {"At1": -0.45, "At2": -0.64, "At3": -0.58}, "mean_basin_volumes_Å3": {"Cs": 41.4, "V": 14.1, "At": 55.6}}, "ground_state": {"method": "r²SCAN+rVV10", "program": "our DFT code", "energy_above_hull_meV_per_atom": 61, "magnetic_order": "antiferromagnetic"}, "notes_on_the_results": {"notes": ["The basins leave out 7% of the cell, where the density is under 0.001 electrons per bohr³.", "The remaining notes are on the crystal's structure and ground state.", "The ground state's band edges weren't searched for again with spin–orbit coupling, so its gap with that may be too wide."]}, "run_times": {"this_property": ["Our DFT code, r²SCAN+rVV10 single point with Bader charges (16 atoms, 64 k-points, spin-polarised): 2.2 min on 16 vCPUs (Intel Xeon)."]}}